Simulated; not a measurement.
{"series": "Ordered monolayers: R = 11-hydroxyundecyl; bare Ta(110); 3.72 molecules per nm²", "what_changes": "the head", "about": "These values are gathered from the members' own records, and the series may have further members that aren't given here. A pair of members is compared in the methods that have both. The methods disagree on it if two put it in opposite orders, each by more than any stated margin, and it's otherwise too close to tell if one is within that margin. Signs are counted likewise. A percentage is null where the mean size is within the margin. Agreement between methods doesn't show that they're right.", "quantities": [{"quantity": "the energy of the equation, per molecule, in eV", "methods_and_checks": ["Plane-wave PAW DFT in VASP 6.6.1, at 0 K with no vibrations. rev-vdW-DF2 relaxed the structures, and r²SCAN+rVV10, optB88-vdW and BEEF-vdW are single points on those. These calculations missed our marks against measured monolayers, as their changes of work function are off by 69 to 87%, mostly too negative, and their energies are unchecked. A second, harder search of 55 random layers found a packing over 0.1 eV lower for 3 of them, by up to 0.3 eV (16%). It moved their changes of work function, which depend strongly on the packing, by about 0.14 eV (12%) on average, and by up to 1.6 eV."], "members": [{"member": "R–COOH → RCOO* + ½ H₂", "note": "A carboxylate has bent over, and binds through its carbon too, with two single C–O bonds. Its dipole is unlike the upright form's.", "rev-vdW-DF2": -4.43, "r²SCAN+rVV10": -4.85, "optB88-vdW": -4.83, "BEEF-vdW": -3.7}, {"member": "R–PO(OH)₂ → RPO₃H* + ½ H₂", "rev-vdW-DF2": -3.92, "r²SCAN+rVV10": -4.24, "optB88-vdW": -4.41, "BEEF-vdW": -3.25}, {"member": "R–SH → RS* + ½ H₂", "rev-vdW-DF2": -3.75, "r²SCAN+rVV10": -4.09, "optB88-vdW": -4.02, "BEEF-vdW": -3.23}], "agreement": {"margin": 0.1, "all methods": {"on_each_member's_sign": {"agree": 3, "disagree": 0}, "on_each_pair's_order": {"agree": 2, "disagree": 0, "too_close_to_tell": 1}}, "r²SCAN+rVV10 against rev-vdW-DF2": {"on_each_member's_sign": {"agree": 3, "disagree": 0}, "on_each_pair's_order": {"agree": 3, "disagree": 0}, "mean_difference": -0.36, "mean_absolute_difference_as_percent_of_the_mean_size": 8.9, "mean_absolute_difference_in_changes_between_members_as_percent_of_their_mean_size": 14.7}, "optB88-vdW against rev-vdW-DF2": {"on_each_member's_sign": {"agree": 3, "disagree": 0}, "on_each_pair's_order": {"agree": 3, "disagree": 0}, "mean_difference": -0.387, "mean_absolute_difference_as_percent_of_the_mean_size": 9.6, "mean_absolute_difference_in_changes_between_members_as_percent_of_their_mean_size": 32.4}, "BEEF-vdW against rev-vdW-DF2": {"on_each_member's_sign": {"agree": 3, "disagree": 0}, "on_each_pair's_order": {"agree": 2, "disagree": 0, "too_close_to_tell": 1}, "mean_difference": 0.64, "mean_absolute_difference_as_percent_of_the_mean_size": 15.9, "mean_absolute_difference_in_changes_between_members_as_percent_of_their_mean_size": 30.9}}}, {"quantity": "the change of work function, in eV", "methods_and_checks": ["Plane-wave PAW DFT in VASP 6.6.1, at 0 K with no vibrations. rev-vdW-DF2 relaxed the structures, and r²SCAN+rVV10, optB88-vdW and BEEF-vdW are single points on those. These calculations missed our marks against measured monolayers, as their changes of work function are off by 69 to 87%, mostly too negative, and their energies are unchecked. A second, harder search of 55 random layers found a packing over 0.1 eV lower for 3 of them, by up to 0.3 eV (16%). It moved their changes of work function, which depend strongly on the packing, by about 0.14 eV (12%) on average, and by up to 1.6 eV."], "members": [{"member": "R–COOH → RCOO* + ½ H₂", "note": "A carboxylate has bent over, and binds through its carbon too, with two single C–O bonds. Its dipole is unlike the upright form's.", "rev-vdW-DF2": -1.08, "r²SCAN+rVV10": -1.24, "optB88-vdW": -1.01, "BEEF-vdW": -0.98}, {"member": "R–PO(OH)₂ → RPO₃H* + ½ H₂", "rev-vdW-DF2": -2.33, "r²SCAN+rVV10": -2.53, "optB88-vdW": -2.31, "BEEF-vdW": -2.27}, {"member": "R–SH → RS* + ½ H₂", "rev-vdW-DF2": -2.04, "r²SCAN+rVV10": -2.2, "optB88-vdW": -2.01, "BEEF-vdW": -1.95}], "agreement": {"margin": 0.3, "all methods": {"on_each_member's_sign": {"agree": 3, "disagree": 0}, "on_each_pair's_order": {"agree": 2, "disagree": 0, "too_close_to_tell": 1}}, "r²SCAN+rVV10 against rev-vdW-DF2": {"on_each_member's_sign": {"agree": 3, "disagree": 0}, "on_each_pair's_order": {"agree": 2, "disagree": 0, "too_close_to_tell": 1}, "mean_difference": -0.173, "mean_absolute_difference_as_percent_of_the_mean_size": 9.5, "mean_absolute_difference_in_changes_between_members_as_percent_of_their_mean_size": 3.2}, "optB88-vdW against rev-vdW-DF2": {"on_each_member's_sign": {"agree": 3, "disagree": 0}, "on_each_pair's_order": {"agree": 2, "disagree": 0, "too_close_to_tell": 1}, "mean_difference": 0.04, "mean_absolute_difference_as_percent_of_the_mean_size": 2.2, "mean_absolute_difference_in_changes_between_members_as_percent_of_their_mean_size": 4.0}, "BEEF-vdW against rev-vdW-DF2": {"on_each_member's_sign": {"agree": 3, "disagree": 0}, "on_each_pair's_order": {"agree": 2, "disagree": 0, "too_close_to_tell": 1}, "mean_difference": 0.0833, "mean_absolute_difference_as_percent_of_the_mean_size": 4.6, "mean_absolute_difference_in_changes_between_members_as_percent_of_their_mean_size": 3.2}}}]}